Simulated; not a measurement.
{"material": "I4/mmm Sr₂TiO₄(001) on Fm-3m BaTe(100)", "family": "junctions of semiconductors and insulators", "design": {"substrate": "BaTe", "film": "Sr2TiO4", "fit": 1}, "method": "One abrupt interface between two stoichiometric slabs in vacuum, at 0 K, with the film strained to the substrate. Indices are on the axes of each space group's standard setting. Each crystal was relaxed beforehand in r²SCAN+rVV10 in VASP. The learned potential PET-MAD ranked its faces and endings, and with D3 chose the arrangement, and but for magnetic metals and some other magnets set the film's thinning and inner displacements and each slab's far face, which DFT holds as they are. r²SCAN+rVV10 in our DFT code (PAW, 480 eV, dipole correction) relaxed up to 6 Å on each side of the interface, and the same atoms of each slab alone, for up to three pairs of endings. The values are those of the pair with the highest work of separation less the cost of its two cuts, which is the potential's less what the bare slabs gain in DFT. Band edges are those of the unstrained bulk crystals in HSE06, plus any spin–orbit shift from r²SCAN in VASP, lined up by the atoms' potentials in each slab's middle, and followed to the interface along any field there.", "check_against_measurements": {"summary": "The valence offsets were compared with published measurements on 103 pairs, whatever face was measured, and the conduction offsets on 40, many of them derived from measured gaps. They were 0.91 and 0.93 eV off (root mean square). Half of the valence offsets were within 0.38 eV, but 19 missed by over 1 eV, and the worst by 3.9 eV. Sorted afterwards, those with a face that is said to be made neutral by a partly filled plane, or with a warning of a field, did no better than predicting no change, and those with a gap of over 6 eV were about 1.2 eV off. The work and the dipole are unchecked. About a fifth of the library was added after this comparison: most of its magnets, ordered alloys and semimetals, every crystal of over 24 atoms, and those with Pr, Nd or a noble gas.", "properties": {"valence offset": {"bar": "missed, with a mean error in a change of 0.92 eV, against a bar of 0.35 and 1.76 for predicting no change", "least_change_taken_as_resolved": "0.95 eV"}, "conduction offset": {"bar": "missed, with a mean error in a change of 0.70 eV, against a bar of 0.35 and 1.42 for predicting no change", "least_change_taken_as_resolved": "0.95 eV"}}}, "known_limit": "Our DFT code often warns that a k-mesh, which is shifted off Γ, lacks the crystal's symmetry. For 107 bulk crystals with that warning, the HSE06 gaps were within 0.1 eV of VASP's. Its effect on the slabs is untested.", "warnings": ["Nothing tests how far the two crystals would react in time, or whether this interface could be grown. Other faces, endings or oxygen contents can give very different values."], "substrate": {"formula": "BaTe", "space_group": "Fm-3m", "lattice_lengths_A": [7.02, 7.02, 7.02], "face": "(100)", "cells_in_the_ending": 1, "outer_planes_before_relaxing": "BaTe, BaTe at 3.5 Å", "on_the_relaxed_bare_face": "each element's outermost atom lies at a depth of 0.0 Å for Te and 0.1 Å for Ba", "hse06_gap_eV": 2.04, "r2scan_rvv10_gap_without_spin_orbit_coupling_eV": 1.92, "spin_orbit_coupling_included": true, "bare_ionisation_energy_eV": 4.57, "bare_electron_affinity_eV": 2.53}, "film": {"formula": "Sr2TiO4", "space_group": "I4/mmm", "lattice_lengths_A": [3.881, 3.881, 12.579], "face": "(001)", "cells_in_the_ending": 1, "outer_planes_before_relaxing": "SrO, TiO₂ at 2.0 Å", "on_the_relaxed_bare_face": "each element's outermost atom lies at a depth of 0.0 Å for O, 0.2 Å for Sr and 1.9 Å for Ti", "note": "The lattice lengths are the unstrained crystal's, and the bare levels the strained film's.", "hse06_gap_eV": 3.53, "r2scan_rvv10_gap_without_spin_orbit_coupling_eV": 2.43, "spin_orbit_coupling_included": true, "bare_ionisation_energy_eV": 4.89, "bare_electron_affinity_eV": 1.35}, "fit": "8 cells of Sr₂TiO₄(001) on 5 of BaTe(100), with [110] along [01-3], in 123.2 Å² and 228 atoms; the film is strained by +1.1% and +1.1% in the plane and −0.5% along its normal", "values": {"valence_offset_eV": -1.32, "conduction_offset_eV": 0.17, "work_of_separation_J_per_m2": 0.46, "shortest_distance_across_A": 2.64, "interface_dipole_eV": -1.01, "alignment": "straddling (type I), with the lower conduction edge in BaTe and the higher valence edge in BaTe"}, "standard_errors": {}, "definitions": {"valence_offset_eV": "The film's valence edge less the substrate's.", "conduction_offset_eV": "The film's conduction edge less the substrate's.", "work_of_separation_J_per_m2": "The energy to part the interface into two relaxed slabs, with the film still strained.", "shortest_distance_across_A": "The shortest distance between an atom of the substrate and one of the film.", "interface_dipole_eV": "How far joining raises the film's levels against the substrate's, from where a common vacuum level puts them."}, "search": ["the learned potential PET-MAD, with D3's dispersion, relaxed 32 placings, and has a work of separation of 0.50 J/m² for this one", "BaTe ends, before relaxing and in one cell of its face, in BaTe, BaTe at 3.5 Å", "Sr₂TiO₄ ends, before relaxing and in one cell of its face, in SrO, TiO₂ at 2.0 Å"], "other_endings": [], "bonding": "shortest distance across 2.64 Å (O–Ba, the film's atom first); contacts within 1.17 times their covalent radii and 0.7 Å of both atoms' shortest: O–Ba 1.6 per nm² at 2.64–2.65 Å, Sr–Te 4.9 per nm² at 3.34–3.76 Å, Sr–Ba 3.2 per nm² at 3.70–3.94 Å", "structure": {"cell_A": [[4.964, 9.928, 0.0], [-9.928, 4.964, 0.0], [0.0, 0.0, 50.4]], "symbols": "Ba Te Ba Te Ba Te Ba Te Ba Te Ba Te Ba Te Ba Te Ba Te Ba Te Ba Te Ba Te Ba Te Ba Te Ba Te Ba Te Ba Te Ba Te Ba Te Ba Te Ba Te Ba Te Ba Te Ba Te Ba Te Ba Te Ba Te Ba Te Ba Te Ba Te O Sr Ti O O Sr O O Sr Ti O O Sr O O Sr Ti O O Sr O O Sr Ti O O Sr O O Sr Ti O O Sr O O Sr Ti O O Sr O O Sr Ti O O Sr O O Sr Ti O O Sr O O Sr Ti O O Sr O O Sr Ti O O Sr O O Sr Ti O O Sr O O Sr Ti O O Sr O O Sr Ti O O Sr O O Sr Ti O O Sr O O Sr Ti O O Sr O O Sr Ti O O Sr O O Sr Ti O O Sr O O Sr Ti O O Sr O O Sr Ti O O Sr O O Sr Ti O O Sr O O Sr Ti O O Sr O O Sr Ti O O Sr O O Sr Ti O O Sr O O Sr Ti O O Sr O", "substrate_atoms": 60, "positions_from_the_learned_potential_A": [[-2.48, 7.45, 6.77], [-4.96, 4.97, 6.69], [-4.96, 4.97, 10.18], [-2.48, 7.45, 10.2], [-2.48, 7.45, 13.7], [-4.96, 4.96, 13.7], [-4.96, 4.96, 17.21], [-2.48, 7.45, 17.21], [-2.53, 7.45, 20.67], [-4.96, 4.94, 20.76], [-4.79, 5.06, 24.42], [-2.45, 7.51, 24.11], [-2.48, 12.41, 6.77], [-4.96, 9.93, 6.69], [-4.96, 9.93, 10.18], [-2.48, 12.42, 10.2], [-2.48, 12.41, 13.7], [-4.96, 9.93, 13.7], [-4.96, 9.93, 17.21], [-2.48, 12.41, 17.21], [-2.48, 12.4, 20.74], [-4.98, 9.94, 20.76], [-5.11, 9.78, 24.42], [-2.49, 12.4, 24.33], [-7.44, 7.45, 6.77], [-9.92, 4.97, 6.69], [-9.92, 4.97, 10.18], [-7.44, 7.45, 10.2], [-7.45, 7.45, 13.7], [-0.0, 0.0, 13.7], [0.0, 0.0, 17.21], [-7.45, 7.45, 17.21], [-7.4, 7.43, 20.68], [4.96, 9.91, 20.67], [-4.9, 14.79, 24.01], [-7.49, 7.36, 24.13], [2.49, 7.45, 6.77], [0.0, 4.97, 6.69], [0.01, 4.97, 10.18], [2.49, 7.45, 10.2], [2.48, 7.45, 13.7], [0.0, 4.96, 13.7], [-0.0, 4.96, 17.21], [2.48, 7.45, 17.21], [2.48, 7.42, 20.72], [-0.0, 4.96, 20.69], [0.0, 4.96, 24.08], [2.38, 7.44, 24.28], [-2.48, 2.49, 6.77], [0.0, 9.93, 6.69], [0.01, 9.93, 10.18], [-2.48, 2.49, 10.2], [-2.48, 2.48, 13.7], [0.0, 9.93, 13.7], [-0.0, 9.93, 17.21], [-2.48, 2.48, 17.21], [-2.48, 2.5, 20.72], [0.0, 9.93, 20.69], [-0.09, 10.0, 24.04], [-2.39, 2.47, 24.28], [0.68, 3.05, 43.71], [-6.74, 6.79, 43.53], [0.7, 3.06, 41.78], [-8.62, 6.16, 41.77], [-7.38, 8.64, 41.77], [-6.75, 6.78, 39.94], [0.68, 3.05, 39.78], [-6.75, 6.78, 37.48], [0.7, 3.05, 37.32], [-6.75, 6.78, 35.5], [-7.37, 8.64, 35.5], [-8.61, 6.16, 35.5], [0.7, 3.05, 33.69], [-6.75, 6.78, 33.52], [0.78, 3.09, 31.24], [-6.75, 6.8, 31.02], [0.69, 3.1, 29.22], [-8.62, 6.2, 29.3], [-7.35, 8.67, 29.09], [-6.93, 6.76, 27.38], [-4.36, 5.28, 27.05], [3.16, 8.01, 43.71], [-4.26, 11.75, 43.53], [3.19, 8.03, 41.78], [-6.13, 11.12, 41.77], [-4.9, 13.6, 41.77], [-4.26, 11.75, 39.94], [3.17, 8.02, 39.78], [-4.27, 11.74, 37.48], [3.18, 8.02, 37.32], [-4.27, 11.74, 35.5], [-4.89, 13.6, 35.5], [-6.13, 11.12, 35.5], [3.18, 8.02, 33.69], [-4.27, 11.74, 33.52], [3.17, 7.88, 31.31], [-4.23, 11.71, 31.06], [3.21, 8.03, 29.37], [-6.1, 11.12, 29.23], [-4.88, 13.61, 29.44], [-4.33, 11.93, 27.45], [-1.47, 10.37, 27.3], [-8.01, 4.29, 43.71], [-5.5, 3.06, 43.53], [-7.98, 4.3, 41.78], [-2.41, 12.36, 41.77], [-6.14, 4.91, 41.77], [-5.5, 3.06, 39.94], [-8.0, 4.29, 39.78], [-5.51, 3.05, 37.48], [-7.99, 4.3, 37.32], [-5.51, 3.05, 35.5], [-6.13, 4.92, 35.5], [-2.41, 12.36, 35.5], [-7.99, 4.3, 33.69], [-5.51, 3.05, 33.52], [-7.89, 4.31, 31.22], [-5.55, 3.08, 31.06], [-8.0, 4.33, 29.21], [-2.41, 12.36, 29.12], [-6.17, 4.93, 29.12], [-5.44, 2.89, 27.45], [-3.1, 1.66, 27.48], [-4.28, 5.53, 43.71], [-1.78, 4.3, 43.53], [-4.26, 5.54, 41.78], [-3.65, 3.67, 41.77], [-2.42, 6.16, 41.77], [-1.78, 4.3, 39.94], [-4.28, 5.53, 39.78], [-1.79, 4.3, 37.48], [-4.27, 5.54, 37.32], [-1.79, 4.3, 35.5], [-2.41, 6.16, 35.5], [-3.65, 3.67, 35.5], [-4.27, 5.54, 33.69], [-1.79, 4.29, 33.52], [-4.34, 5.63, 31.09], [-1.8, 4.33, 31.07], [-4.31, 5.54, 29.12], [-3.69, 3.68, 29.23], [-2.45, 6.13, 29.09], [-1.85, 4.17, 27.46], [0.54, 3.09, 27.33], [-5.52, 9.25, 43.71], [-3.02, 8.03, 43.53], [-5.5, 9.27, 41.78], [-4.89, 7.4, 41.77], [-3.66, 9.88, 41.77], [-3.02, 8.02, 39.94], [-5.52, 9.26, 39.78], [-3.03, 8.02, 37.48], [-5.51, 9.26, 37.32], [-3.03, 8.02, 35.5], [-3.65, 9.88, 35.5], [-4.89, 7.4, 35.5], [-5.51, 9.26, 33.69], [-3.03, 8.02, 33.52], [-5.45, 9.18, 31.08], [-3.03, 8.01, 31.02], [-5.48, 9.27, 29.11], [-4.9, 7.4, 28.92], [-3.62, 9.86, 29.09], [-2.87, 8.03, 27.37], [-0.44, 6.69, 27.31], [-1.8, 10.5, 43.71], [0.71, 9.27, 43.53], [-1.78, 10.51, 41.78], [-1.17, 8.64, 41.77], [0.07, 11.12, 41.77], [0.7, 9.26, 39.94], [-1.8, 10.5, 39.78], [0.7, 9.26, 37.48], [-1.79, 10.5, 37.32], [0.7, 9.26, 35.5], [0.07, 11.12, 35.5], [-1.17, 8.64, 35.5], [-1.79, 10.5, 33.69], [0.69, 9.26, 33.52], [-1.89, 10.46, 31.21], [0.63, 9.2, 31.1], [-1.77, 10.48, 29.19], [-1.16, 8.59, 29.27], [0.06, 11.11, 29.42], [0.83, 9.22, 27.58], [3.26, 8.18, 27.47], [-3.04, 1.81, 43.71], [-0.53, 0.58, 43.53], [-3.02, 1.82, 41.78], [2.55, 9.88, 41.77], [-1.17, 2.43, 41.77], [-0.54, 0.58, 39.94], [-3.04, 1.81, 39.78], [-0.55, 0.57, 37.48], [-3.03, 1.81, 37.32], [-0.55, 0.57, 35.5], [-1.17, 2.43, 35.5], [2.56, 9.88, 35.5], [-3.03, 1.81, 33.69], [-0.55, 0.57, 33.52], [-3.05, 1.95, 31.32], [-0.48, 0.63, 31.1], [-3.06, 1.81, 29.38], [2.56, 9.88, 29.49], [-1.19, 2.45, 29.33], [-0.66, 0.64, 27.6], [-8.3, 4.44, 27.33], [-0.56, 6.77, 43.71], [1.95, 5.54, 43.53], [-0.54, 6.79, 41.78], [0.07, 4.92, 41.77], [1.31, 7.4, 41.77], [1.94, 5.54, 39.94], [-0.56, 6.77, 39.78], [1.94, 5.54, 37.48], [-0.54, 6.78, 37.32], [1.94, 5.54, 35.5], [1.32, 7.4, 35.5], [0.07, 4.91, 35.5], [-0.54, 6.78, 33.69], [1.94, 5.54, 33.52], [-0.64, 6.74, 31.23], [1.95, 5.51, 31.06], [-0.54, 6.74, 29.21], [0.07, 4.91, 29.31], [1.33, 7.38, 29.3], [1.99, 5.67, 27.45], [-5.46, 9.53, 27.05]], "relaxed_positions_A": [[-2.48, 7.45, 6.77], [-4.96, 4.97, 6.69], [-4.96, 4.97, 10.18], [-2.48, 7.45, 10.2], [-2.48, 7.45, 13.7], [-4.96, 4.96, 13.7], [-4.96, 4.96, 17.21], [-2.48, 7.45, 17.21], [-2.52, 7.45, 20.68], [-4.96, 4.95, 20.75], [-4.79, 5.07, 24.45], [-2.45, 7.52, 24.1], [-2.48, 12.41, 6.77], [-4.96, 9.93, 6.69], [-4.96, 9.93, 10.18], [-2.48, 12.42, 10.2], [-2.48, 12.41, 13.7], [-4.96, 9.93, 13.7], [-4.96, 9.93, 17.21], [-2.48, 12.41, 17.21], [-2.48, 12.41, 20.74], [-4.97, 9.94, 20.75], [-5.11, 9.8, 24.45], [-2.49, 12.41, 24.3], [-7.44, 7.45, 6.77], [-9.92, 4.97, 6.69], [-9.92, 4.97, 10.18], [-7.44, 7.45, 10.2], [-7.45, 7.45, 13.7], [0.0, 0.0, 13.7], [0.0, 0.0, 17.21], [-7.45, 7.45, 17.21], [-7.4, 7.44, 20.69], [4.96, 9.92, 20.69], [-4.89, 14.8, 24.05], [-7.48, 7.36, 24.12], [2.49, 7.45, 6.77], [0.0, 4.97, 6.69], [0.01, 4.97, 10.18], [2.49, 7.45, 10.2], [2.48, 7.45, 13.7], [0.0, 4.96, 13.7], [0.0, 4.96, 17.21], [2.48, 7.45, 17.21], [2.48, 7.42, 20.72], [0.0, 4.96, 20.71], [0.0, 4.98, 24.14], [2.39, 7.45, 24.26], [-2.48, 2.49, 6.77], [0.0, 9.93, 6.69], [0.01, 9.93, 10.18], [-2.48, 2.49, 10.2], [-2.48, 2.48, 13.7], [0.0, 9.93, 13.7], [0.0, 9.93, 17.21], [-2.48, 2.48, 17.21], [-2.49, 2.51, 20.72], [0.0, 9.93, 20.7], [-0.1, 10.02, 24.1], [-2.39, 2.48, 24.25], [0.68, 3.05, 43.7], [-6.74, 6.78, 43.52], [0.7, 3.06, 41.78], [-8.62, 6.16, 41.76], [-7.38, 8.64, 41.76], [-6.75, 6.78, 39.94], [0.68, 3.05, 39.78], [-6.75, 6.78, 37.48], [0.69, 3.05, 37.31], [-6.75, 6.78, 35.5], [-7.38, 8.64, 35.5], [-8.62, 6.15, 35.5], [0.69, 3.05, 33.69], [-6.76, 6.78, 33.52], [0.78, 3.09, 31.25], [-6.76, 6.79, 31.03], [0.68, 3.09, 29.23], [-8.62, 6.2, 29.3], [-7.34, 8.67, 29.11], [-6.91, 6.77, 27.39], [-4.38, 5.3, 27.05], [3.16, 8.01, 43.7], [-4.26, 11.75, 43.52], [3.18, 8.03, 41.78], [-6.14, 11.12, 41.76], [-4.9, 13.6, 41.76], [-4.27, 11.74, 39.94], [3.16, 8.01, 39.78], [-4.27, 11.74, 37.48], [3.17, 8.02, 37.31], [-4.27, 11.74, 35.5], [-4.89, 13.6, 35.5], [-6.13, 11.12, 35.5], [3.17, 8.02, 33.69], [-4.27, 11.74, 33.52], [3.16, 7.89, 31.32], [-4.22, 11.71, 31.06], [3.21, 8.03, 29.38], [-6.09, 11.12, 29.24], [-4.88, 13.61, 29.44], [-4.32, 11.92, 27.45], [-1.47, 10.37, 27.3], [-8.01, 4.29, 43.7], [-5.5, 3.06, 43.52], [-7.99, 4.3, 41.78], [-2.41, 12.36, 41.76], [-6.14, 4.91, 41.76], [-5.51, 3.06, 39.94], [-8.01, 4.29, 39.78], [-5.51, 3.05, 37.48], [-7.99, 4.29, 37.31], [-5.51, 3.05, 35.5], [-6.13, 4.91, 35.5], [-2.41, 12.36, 35.5], [-7.99, 4.29, 33.69], [-5.51, 3.05, 33.52], [-7.9, 4.31, 31.23], [-5.56, 3.08, 31.06], [-8.01, 4.32, 29.21], [-2.41, 12.36, 29.12], [-6.16, 4.93, 29.14], [-5.45, 2.9, 27.46], [-3.1, 1.66, 27.48], [-4.29, 5.53, 43.7], [-1.78, 4.3, 43.52], [-4.26, 5.54, 41.78], [-3.66, 3.67, 41.76], [-2.42, 6.15, 41.76], [-1.78, 4.3, 39.94], [-4.28, 5.53, 39.78], [-1.79, 4.3, 37.48], [-4.27, 5.54, 37.31], [-1.79, 4.29, 35.5], [-2.41, 6.16, 35.5], [-3.65, 3.67, 35.5], [-4.27, 5.54, 33.69], [-1.79, 4.29, 33.52], [-4.33, 5.62, 31.11], [-1.8, 4.33, 31.07], [-4.31, 5.53, 29.15], [-3.69, 3.68, 29.24], [-2.45, 6.13, 29.1], [-1.86, 4.17, 27.46], [0.55, 3.11, 27.34], [-5.53, 9.25, 43.7], [-3.02, 8.03, 43.52], [-5.5, 9.27, 41.78], [-4.9, 7.4, 41.76], [-3.66, 9.88, 41.76], [-3.03, 8.02, 39.94], [-5.52, 9.26, 39.78], [-3.03, 8.02, 37.48], [-5.51, 9.26, 37.31], [-3.03, 8.02, 35.5], [-3.65, 9.88, 35.5], [-4.89, 7.4, 35.5], [-5.51, 9.26, 33.69], [-3.03, 8.02, 33.52], [-5.45, 9.18, 31.11], [-3.02, 8.01, 31.03], [-5.48, 9.27, 29.15], [-4.9, 7.4, 28.96], [-3.62, 9.87, 29.11], [-2.89, 8.02, 27.38], [-0.43, 6.67, 27.31], [-1.81, 10.49, 43.7], [0.7, 9.27, 43.52], [-1.78, 10.51, 41.78], [-1.17, 8.64, 41.76], [0.06, 11.12, 41.76], [0.7, 9.26, 39.94], [-1.8, 10.5, 39.78], [0.69, 9.26, 37.48], [-1.79, 10.5, 37.31], [0.69, 9.26, 35.5], [0.07, 11.12, 35.5], [-1.17, 8.64, 35.5], [-1.79, 10.5, 33.69], [0.69, 9.26, 33.52], [-1.88, 10.47, 31.22], [0.63, 9.2, 31.1], [-1.77, 10.47, 29.19], [-1.16, 8.59, 29.26], [0.06, 11.11, 29.42], [0.84, 9.2, 27.58], [3.26, 8.17, 27.48], [-3.05, 1.81, 43.7], [-0.54, 0.58, 43.52], [-3.02, 1.82, 41.78], [2.55, 9.88, 41.76], [-1.18, 2.43, 41.76], [-0.54, 0.57, 39.94], [-3.04, 1.81, 39.78], [-0.55, 0.57, 37.48], [-3.03, 1.81, 37.31], [-0.55, 0.57, 35.5], [-1.17, 2.43, 35.5], [2.55, 9.88, 35.5], [-3.03, 1.81, 33.69], [-0.55, 0.57, 33.52], [-3.04, 1.94, 31.32], [-0.49, 0.63, 31.11], [-3.06, 1.8, 29.38], [2.55, 9.88, 29.48], [-1.19, 2.45, 29.33], [-0.66, 0.63, 27.61], [-8.29, 4.44, 27.34], [-0.56, 6.77, 43.7], [1.94, 5.54, 43.52], [-0.54, 6.78, 41.78], [0.07, 4.91, 41.76], [1.3, 7.4, 41.76], [1.94, 5.54, 39.94], [-0.56, 6.77, 39.78], [1.93, 5.54, 37.48], [-0.55, 6.78, 37.31], [1.93, 5.54, 35.5], [1.31, 7.4, 35.5], [0.07, 4.91, 35.5], [-0.55, 6.78, 33.69], [1.93, 5.53, 33.52], [-0.64, 6.75, 31.24], [1.94, 5.51, 31.07], [-0.54, 6.74, 29.21], [0.07, 4.91, 29.33], [1.32, 7.37, 29.3], [2.0, 5.65, 27.46], [-5.45, 9.52, 27.04]], "largest_force_eV_per_A": 0.007}, "run_times": ["structure search with the learned potential PET-MAD and D3 (228 atoms): 260 s on 16 vCPUs (Intel Xeon).", "r²SCAN+rVV10 potentials and edges of a bulk crystal in our DFT code, 2 runs (2 to 7 atoms): 4 to 9 s each on 16 vCPUs (AMD EPYC).", "HSE06 band edges of a bulk crystal in our DFT code, 2 runs (2 to 7 atoms): 5 to 9 s each on 16 vCPUs (AMD EPYC).", "r²SCAN+rVV10 relaxation of a slab in our DFT code, 3 runs (60 to 228 atoms): 26 to 1,586 s each on 16 vCPUs (AMD EPYC, Intel Xeon).", "r²SCAN+rVV10 single point of a slab in our DFT code, 3 runs (60 to 228 atoms): 39 to 563 s each on 16 vCPUs (AMD EPYC, Intel Xeon)."]}